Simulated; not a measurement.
{"series": "Ordered monolayers: R = dodecyl; bare Nb(110); 4.34 molecules per nm²", "what_changes": "the head", "about": "These values are gathered from the members' own records, and the series may have further members that aren't given here. A pair of members is compared in the methods that have both. The methods disagree on it if two put it in opposite orders, each by more than any stated margin, and it's otherwise too close to tell if one is within that margin. Signs are counted likewise. A percentage is null where the mean size is within the margin. Agreement between methods doesn't show that they're right.", "quantities": [{"quantity": "the energy of the equation, per molecule, in eV", "methods_and_checks": ["Plane-wave PAW DFT in VASP 6.6.1, at 0 K with no vibrations. rev-vdW-DF2 relaxed the structures, and r²SCAN+rVV10, optB88-vdW and BEEF-vdW are single points on those. These calculations missed our marks against measured monolayers, as their changes of work function are off by 69 to 87%, mostly too negative, and their energies are unchecked. A second, harder search of 55 random layers found a packing over 0.1 eV lower for 3 of them, by up to 0.3 eV (16%). It moved their changes of work function, which depend strongly on the packing, by about 0.14 eV (12%) on average, and by up to 1.6 eV."], "members": [{"member": "R–COOH → RCOO* + ½ H₂", "note": "A carboxylate has bent over, and binds through its carbon too, with two single C–O bonds. Its dipole is unlike the upright form's.", "rev-vdW-DF2": -4.08, "r²SCAN+rVV10": -4.36, "optB88-vdW": -4.5, "BEEF-vdW": -3.42}, {"member": "R–NH₂ → RNH₂*", "rev-vdW-DF2": -1.84, "r²SCAN+rVV10": -1.9, "optB88-vdW": -2.24, "BEEF-vdW": -1.51}, {"member": "R–PO(OH)₂ → RPO₃H* + ½ H₂", "rev-vdW-DF2": -4.0, "r²SCAN+rVV10": -4.25, "optB88-vdW": -4.51, "BEEF-vdW": -3.43}, {"member": "R–SH → RS* + ½ H₂", "rev-vdW-DF2": -3.69, "r²SCAN+rVV10": -3.93, "optB88-vdW": -4.01, "BEEF-vdW": -3.26}], "agreement": {"margin": 0.1, "all methods": {"on_each_member's_sign": {"agree": 4, "disagree": 0}, "on_each_pair's_order": {"agree": 5, "disagree": 0, "too_close_to_tell": 1}}, "r²SCAN+rVV10 against rev-vdW-DF2": {"on_each_member's_sign": {"agree": 4, "disagree": 0}, "on_each_pair's_order": {"agree": 5, "disagree": 0, "too_close_to_tell": 1}, "mean_difference": -0.208, "mean_absolute_difference_as_percent_of_the_mean_size": 6.1, "mean_absolute_difference_in_changes_between_members_as_percent_of_their_mean_size": 9.5}, "optB88-vdW against rev-vdW-DF2": {"on_each_member's_sign": {"agree": 4, "disagree": 0}, "on_each_pair's_order": {"agree": 5, "disagree": 0, "too_close_to_tell": 1}, "mean_difference": -0.412, "mean_absolute_difference_as_percent_of_the_mean_size": 12.1, "mean_absolute_difference_in_changes_between_members_as_percent_of_their_mean_size": 8.4}, "BEEF-vdW against rev-vdW-DF2": {"on_each_member's_sign": {"agree": 4, "disagree": 0}, "on_each_pair's_order": {"agree": 5, "disagree": 0, "too_close_to_tell": 1}, "mean_difference": 0.498, "mean_absolute_difference_as_percent_of_the_mean_size": 14.6, "mean_absolute_difference_in_changes_between_members_as_percent_of_their_mean_size": 16.1}}}, {"quantity": "the change of work function, in eV", "methods_and_checks": ["Plane-wave PAW DFT in VASP 6.6.1, at 0 K with no vibrations. rev-vdW-DF2 relaxed the structures, and r²SCAN+rVV10, optB88-vdW and BEEF-vdW are single points on those. These calculations missed our marks against measured monolayers, as their changes of work function are off by 69 to 87%, mostly too negative, and their energies are unchecked. A second, harder search of 55 random layers found a packing over 0.1 eV lower for 3 of them, by up to 0.3 eV (16%). It moved their changes of work function, which depend strongly on the packing, by about 0.14 eV (12%) on average, and by up to 1.6 eV."], "members": [{"member": "R–COOH → RCOO* + ½ H₂", "note": "A carboxylate has bent over, and binds through its carbon too, with two single C–O bonds. Its dipole is unlike the upright form's.", "rev-vdW-DF2": -1.23, "r²SCAN+rVV10": -1.36, "optB88-vdW": -1.16, "BEEF-vdW": -1.08}, {"member": "R–NH₂ → RNH₂*", "rev-vdW-DF2": -2.61, "r²SCAN+rVV10": -2.81, "optB88-vdW": -2.62, "BEEF-vdW": -2.58}, {"member": "R–PO(OH)₂ → RPO₃H* + ½ H₂", "rev-vdW-DF2": -2.31, "r²SCAN+rVV10": -2.5, "optB88-vdW": -2.29, "BEEF-vdW": -2.22}, {"member": "R–SH → RS* + ½ H₂", "rev-vdW-DF2": -2.13, "r²SCAN+rVV10": -2.28, "optB88-vdW": -2.1, "BEEF-vdW": -2.01}], "agreement": {"margin": 0.3, "all methods": {"on_each_member's_sign": {"agree": 4, "disagree": 0}, "on_each_pair's_order": {"agree": 4, "disagree": 0, "too_close_to_tell": 2}}, "r²SCAN+rVV10 against rev-vdW-DF2": {"on_each_member's_sign": {"agree": 4, "disagree": 0}, "on_each_pair's_order": {"agree": 4, "disagree": 0, "too_close_to_tell": 2}, "mean_difference": -0.168, "mean_absolute_difference_as_percent_of_the_mean_size": 8.1, "mean_absolute_difference_in_changes_between_members_as_percent_of_their_mean_size": 5.8}, "optB88-vdW against rev-vdW-DF2": {"on_each_member's_sign": {"agree": 4, "disagree": 0}, "on_each_pair's_order": {"agree": 4, "disagree": 0, "too_close_to_tell": 2}, "mean_difference": 0.0275, "mean_absolute_difference_as_percent_of_the_mean_size": 1.6, "mean_absolute_difference_in_changes_between_members_as_percent_of_their_mean_size": 5.8}, "BEEF-vdW against rev-vdW-DF2": {"on_each_member's_sign": {"agree": 4, "disagree": 0}, "on_each_pair's_order": {"agree": 4, "disagree": 0, "too_close_to_tell": 2}, "mean_difference": 0.0975, "mean_absolute_difference_as_percent_of_the_mean_size": 4.7, "mean_absolute_difference_in_changes_between_members_as_percent_of_their_mean_size": 9.0}}}]}